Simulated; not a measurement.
{"series": "Selective deposition: HfCl₄ [hafnium tetrachloride] on a layer of each inhibitor on bare WC(0001), ending in W", "what_changes": "the inhibitor", "about": "These values are gathered from the members' own records, and the series may have further members that aren't given here. A pair of members is compared in the methods that have both. The methods disagree on it if two put it in opposite orders, each by more than any stated margin, and it's otherwise too close to tell if one is within that margin. Signs are counted likewise. A percentage is null where the mean size is within the margin. Agreement between methods doesn't show that they're right.", "quantities": [{"quantity": "the whole precursor's adsorption energy on the full layer, in eV", "methods_and_checks": ["Plane-wave PAW DFT on slabs in the DFT code. Learned potentials proposed the structures, r²SCAN+rVV10 converged them, and any other method is a single point on those. Energies have no zero-point terms. Each member has the fastest of its searched reactions, by transition-state theory at 250 °C and 10 Pa, so the sort can change along the series. A product can fall back until its by-product leaves, or until a further step uses it up, which is assumed to take a second. An H atom that splits off an arriving molecule on a metal is assumed not to return. The layer is one packing in a small periodic cell, on an ideal slab, and a missing molecule repeats in every cell. A real layer has a range of gaps, and boundaries and dirt, and can spread aside to make room. A co-reactant can also change it, as by hydrolysing a silane's remaining ligands. So these numbers don't say whether a real film grows. No barrier in a layer has been checked against a measurement. Forty cases on layers were searched again, from another seed and with twice the effort. In r²SCAN+rVV10, 76 bound states moved by 0.06 eV on average (5% of the binding), and three were lower by 0.2 to 0.9 eV. 126 reactions' tops moved by 0.15 eV (13% of their mean distance from the gas's level): 12 were lower by 0.2 to 1.3 eV, and 14 higher by 0.2 to 1.0. So the fastest rate at 250 °C moved over a hundredfold on 17 of 75 faces. Both searches share their potentials and their rules for sites, and can miss the same path. These are calculated steps on ideal slabs, and no forecast of whether or where a film grows, even where the methods agree. A rule that we built on such steps called 22 of 50 published cases of selective deposition rightly (44%), where always saying “no selectivity” gets 25."], "members": [{"member": "SiMe₃(NMe₂) [(dimethylamino)trimethylsilane]", "r²SCAN+rVV10": -1.86, "rev-vdW-DF2": -1.77, "optB88-vdW": -1.83}, {"member": "aniline", "r²SCAN+rVV10": -0.96, "rev-vdW-DF2": -0.8, "optB88-vdW": -1.0}], "agreement": {"margin": 0.1, "all methods": {"on_each_member's_sign": {"agree": 2, "disagree": 0}, "on_each_pair's_order": {"agree": 1, "disagree": 0}}, "rev-vdW-DF2 against r²SCAN+rVV10": {"on_each_member's_sign": {"agree": 2, "disagree": 0}, "on_each_pair's_order": {"agree": 1, "disagree": 0}, "mean_difference": 0.125, "mean_absolute_difference_as_percent_of_the_mean_size": 8.9, "mean_absolute_difference_in_changes_between_members_as_percent_of_their_mean_size": 7.8}, "optB88-vdW against r²SCAN+rVV10": {"on_each_member's_sign": {"agree": 2, "disagree": 0}, "on_each_pair's_order": {"agree": 1, "disagree": 0}, "mean_difference": -0.005, "mean_absolute_difference_as_percent_of_the_mean_size": 2.5, "mean_absolute_difference_in_changes_between_members_as_percent_of_their_mean_size": 7.8}}}, {"quantity": "the energy of the fastest reaction's top on the full layer, from the reactants, in eV", "methods_and_checks": ["Plane-wave PAW DFT on slabs in the DFT code. Learned potentials proposed the structures, r²SCAN+rVV10 converged them, and any other method is a single point on those. Energies have no zero-point terms. Each member has the fastest of its searched reactions, by transition-state theory at 250 °C and 10 Pa, so the sort can change along the series. A product can fall back until its by-product leaves, or until a further step uses it up, which is assumed to take a second. An H atom that splits off an arriving molecule on a metal is assumed not to return. The layer is one packing in a small periodic cell, on an ideal slab, and a missing molecule repeats in every cell. A real layer has a range of gaps, and boundaries and dirt, and can spread aside to make room. A co-reactant can also change it, as by hydrolysing a silane's remaining ligands. So these numbers don't say whether a real film grows. No barrier in a layer has been checked against a measurement. Forty cases on layers were searched again, from another seed and with twice the effort. In r²SCAN+rVV10, 76 bound states moved by 0.06 eV on average (5% of the binding), and three were lower by 0.2 to 0.9 eV. 126 reactions' tops moved by 0.15 eV (13% of their mean distance from the gas's level): 12 were lower by 0.2 to 1.3 eV, and 14 higher by 0.2 to 1.0. So the fastest rate at 250 °C moved over a hundredfold on 17 of 75 faces. Both searches share their potentials and their rules for sites, and can miss the same path. These are calculated steps on ideal slabs, and no forecast of whether or where a film grows, even where the methods agree. A rule that we built on such steps called 22 of 50 published cases of selective deposition rightly (44%), where always saying “no selectivity” gets 25."], "members": [{"member": "SiMe₃(NMe₂) [(dimethylamino)trimethylsilane]", "note": "HfCl₄ → HfCl₃* + Cl*.", "r²SCAN+rVV10": -1.76, "rev-vdW-DF2": -1.68, "optB88-vdW": -1.72}, {"member": "aniline", "note": "HfCl₄ → HfCl₃* + Cl*. Somewhere on its path inhibitors have moved across the face, with no barrier calculated for that.", "r²SCAN+rVV10": 0.16, "rev-vdW-DF2": 0.33, "optB88-vdW": 0.15}], "agreement": {"margin": 0.1, "all methods": {"on_each_member's_sign": {"agree": 2, "disagree": 0}, "on_each_pair's_order": {"agree": 1, "disagree": 0}}, "rev-vdW-DF2 against r²SCAN+rVV10": {"on_each_member's_sign": {"agree": 2, "disagree": 0}, "on_each_pair's_order": {"agree": 1, "disagree": 0}, "mean_difference": 0.125, "mean_absolute_difference_as_percent_of_the_mean_size": 13.0, "mean_absolute_difference_in_changes_between_members_as_percent_of_their_mean_size": 4.7}, "optB88-vdW against r²SCAN+rVV10": {"on_each_member's_sign": {"agree": 2, "disagree": 0}, "on_each_pair's_order": {"agree": 1, "disagree": 0}, "mean_difference": 0.015, "mean_absolute_difference_as_percent_of_the_mean_size": 2.6, "mean_absolute_difference_in_changes_between_members_as_percent_of_their_mean_size": 2.6}}}]}